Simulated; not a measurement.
{"property": "energy of slip along a plane", "host": "WC", "host_structure": "WC-type", "slip": "slip by 1/3[2 -1 -1 0] on (0 1 -1 0)", "series": ["The slip by 1/3[2 -1 -1 0] on (0 1 -1 0) in WC-type crystals", "Slip in WC-type WC"], "definition": "It's the generalised stacking-fault energy: the excess over the perfect crystal, for each unit of area, as the crystal above a plane slips on that below. Its highest value is the unstable fault energy, and isn't a dislocation's Peierls barrier. On the straight path the atoms and the cell relax only along the normal. Its second half mirrors its first. On the free path they also relax sideways, at right angles to the vector. No atom relaxes along the vector, and the plane keeps its smallest cell, so a lower route may exist. This slip was chosen for its wide gap and short vector, and needn't be one that the crystal uses.", "method": "r²SCAN, with plane waves and PAW, in a leaning periodic cell of 18 atoms with no vacuum, and one slip plane in its 23 Å. The learned potential PET-MAD mapped 121 shifts, up to 1.0 Å to either side of the straight path, in each of 2 gaps between atomic planes, and chose the gap. Its lowest route gave the free path's starts. The plane waves faded out smoothly about a cutoff of 390 eV, with Gaussian smearing of 0.2 eV, and energies are taken to zero width. It was relaxed on 12×11×1 k-points, and its energy is on 20×19×2. The DFT code's search for lower electronic states ran on each final structure, and included magnetic ones. PBEsol, RPBE and LDA repeated the highest points as single points on r²SCAN's structures, at 390, 390 and 390 eV. The structures were scaled by 0.996 for PBEsol, 1.007 for RPBE and 0.991 for LDA, which brings the pure host to that functional's own volume. There is no spin–orbit coupling, and no vibration or temperature. Neighbours are listed out to 2.68 Å, or to 1.22 times the nearest one's distance if that is more.", "known_errors": "The energy of slip hasn't been checked against measurements. Cells half as long again moved six curves' tops by 0.3% on average. A search on a wider grid, with about four times the points, found no lower unbroken path for any of 20 curves drawn at random.", "geometry_r2SCAN": {"vector_in_the_printed_cells_ang": [0.0, -2.913, 0.0], "its_length_ang": 2.913, "gap_between_the_atomic_planes_ang": 1.682}, "straight_path": {"highest_energy_mJ_per_m2": {"r2SCAN": 5107, "PBEsol": 4916, "RPBE": 4672, "LDA": 5006}, "agreement": "The methods agree on the sign. They span 435, or 9% of their mean size.", "its_share_of_the_vector": 0.5, "steepest_slope_r2SCAN_GPa": 55.29, "curve_r2SCAN": {"share_of_the_vector": [0.1, 0.2, 0.3, 0.4, 0.5], "energy_mJ_per_m2": [495, 1811, 3385, 4614, 5107], "restoring_stress_GPa": [33.16, 53.88, 50.36, 31.67, 0.0], "expansion_along_the_normal_ang": [0.02, 0.09, 0.17, 0.25, 0.29], "shortest_distance_across_the_plane_ang": ["W–C 2.23", "W–C 2.32", "W–C 2.46", "W–C 2.63", "W–W 2.79"]}, "at_the_highest_point_r2SCAN": {"on_the_coarser_mesh_mJ_per_m2": 5081, "nearest_inequivalent_atoms": [{"element": "W", "height_ang": -3.52, "neighbours_ang": "2 C at 2.189, 4 C at 2.200", "bader_charge_e": 1.52}, {"element": "C", "height_ang": -1.86, "neighbours_ang": "2 W at 2.189, 4 W at 2.214", "bader_charge_e": -1.47}, {"element": "W", "height_ang": -0.98, "neighbours_ang": "4 C at 2.214", "bader_charge_e": 1.29}, {"element": "C", "height_ang": 0.98, "neighbours_ang": "4 W at 2.198", "bader_charge_e": -1.38}, {"element": "W", "height_ang": 1.81, "neighbours_ang": "6 C at 2.198", "bader_charge_e": 1.52}, {"element": "C", "height_ang": 3.49, "neighbours_ang": "6 W at 2.199", "bader_charge_e": -1.48}], "cell_ang": [[2.836, 0.0, 0.0], [0.0, 2.913, 0.0], [0.0, 0.0, 22.991]], "atoms_ang": ["C 1.418 0.000 0.767", "W 0.000 1.456 1.607", "C 1.418 1.456 3.290", "W 0.000 0.000 4.128", "C 1.418 0.000 5.810", "W 0.000 1.456 6.652", "C 1.418 1.456 8.319", "W 0.000 0.000 9.198", "C 1.418 1.456 11.153", "W 0.000 0.000 11.989", "C 1.418 0.000 13.667", "W 0.000 1.456 14.510", "C 1.418 1.456 16.193", "W 0.000 0.000 17.031", "C 1.418 0.000 18.713", "W 0.000 1.456 19.552", "C 1.418 1.456 21.234", "W 0.000 0.000 22.074"]}}, "free_path": "It leapt 1.4 Å sideways between two points, past a ridge that wasn't calculated, so it gives no barrier.", "perfect_crystal_r2SCAN": {"space_group": "P-6m2 (187)", "unstrained_cell_to_which_the_indices_refer": {"a_ang": 2.913, "b_ang": 2.913, "c_ang": 2.836, "alpha": 90.0, "beta": 90.0, "gamma": 120.0}, "bulk_modulus_at_fixed_shape_and_sites_GPa": 404, "atoms": [{"element": "C", "neighbours_ang": "6 W at 2.200", "bader_charge_e": -1.49}, {"element": "W", "neighbours_ang": "6 C at 2.200", "bader_charge_e": 1.49}]}, "run_times": ["r²SCAN relaxation of the perfect crystal, in the DFT code (2 atoms): 21 s on 8 vCPUs (AMD EPYC).", "a search of paths of slip on the learned potential PET-MAD (10 atoms): 47 s on 16 vCPUs (AMD EPYC).", "r²SCAN single points of the perfect crystal, in the DFT code (18 atoms): 378 s on 8 vCPUs (AMD EPYC 9755).", "r²SCAN relaxations and single points along a slip, in the DFT code, 4 runs (18 atoms): 175 to 2,508 s each on 16 vCPUs (AMD EPYC, AMD EPYC 9755, Intel Xeon).", "PBEsol search for the perfect crystal's volume, in the DFT code (2 atoms): 9 s on 8 vCPUs (AMD EPYC).", "PBEsol single points on r²SCAN's structures, in the DFT code (18 atoms): 313 s on 16 vCPUs (Intel Xeon).", "RPBE search for the perfect crystal's volume, in the DFT code (2 atoms): 9 s on 8 vCPUs (AMD EPYC).", "RPBE single points on r²SCAN's structures, in the DFT code (18 atoms): 182 s on 16 vCPUs (AMD EPYC).", "LDA search for the perfect crystal's volume, in the DFT code (2 atoms): 8 s on 8 vCPUs (AMD EPYC).", "LDA single points on r²SCAN's structures, in the DFT code (18 atoms): 165 s on 16 vCPUs (AMD EPYC)."]}